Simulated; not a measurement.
{"formula": "Cs3MoS4", "space_group": "Pnma", "property": "Bader charges", "method": {"name": "r²SCAN+rVV10, with Bader's analysis of the density", "program": "our DFT code", "known_error": "In our tests on over 100 crystals, our DFT code's and VASP's mean charges of an element differed by 0.01 e in the median, and by about 0.3 e at most, in perchlorates, where our DFT code's match a calculation with all the electrons."}, "notes": ["A Bader charge is not an oxidation state: in a salt it's usually smaller, and in an alloy it also counts how the atoms share the space.", "Our own script averages the atoms' charges, and gives any maximum of the density on a bond between two like atoms of a non-metal or metalloid to those atoms.", "The remaining notes are on the crystal's structure and ground state.", "r²SCAN+rVV10 can choose the wrong magnetic order, or give one to a crystal that really has none."], "caution": "The crystal's structure or ground state is in some doubt; see the notes after the results.", "structure": {"cell": {"a": 9.813, "b": 11.365, "c": 9.889}, "sites": [["Cs", "4c", 0.1513, 0.25, 0.085], ["Cs", "8d", 0.0424, 0.5391, 0.294], ["Mo", "4c", 0.2259, 0.25, 0.5185], ["S", "4c", 0.0157, 0.25, 0.4278], ["S", "4c", 0.212, 0.25, 0.7442], ["S", "8d", 0.1699, 0.5835, 0.9579]], "relaxed_in": "r²SCAN+rVV10", "starting_structure": "a guess, made by putting other elements into another crystal's structure, and relaxing or resizing it with learned potentials"}, "values": {"mean_charges_e": {"Cs": 0.81, "Mo": 1.52, "S": -0.99}, "mean_basin_volumes_Å3": {"Cs": 38.1, "Mo": 15.4, "S": 36.3}}, "ground_state": {"method": "r²SCAN+rVV10", "program": "our DFT code", "energy_above_hull_meV_per_atom": 0, "magnetic_order": "antiferromagnetic"}, "notes_on_the_results": {"notes": ["The remaining notes are on the crystal's structure and ground state.", "Calculated moments can open a gap as narrow as this crystal's in one that is really a metal, as r²SCAN's do in TaSe₂, though a real gap may also be wider."]}, "run_times": {"this_property": ["Our DFT code, r²SCAN+rVV10 single point with Bader charges (32 atoms, 36 k-points, spin-polarised): 71 s on 16 vCPUs (AMD EPYC)."]}}